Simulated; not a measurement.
{"series": "Single impacts of F at 25 eV on monoclinic HfO₂(-111), along the normal, aimed at point 1 of an evenly scattered sequence", "what_changes": "the surface's ending or coverage, and with it the atoms at the aim", "about": "These values are gathered from the members' own records, and the series may have further members that aren't given here. A pair of members is compared in the methods that have both. The methods disagree on it if two put it in opposite orders, each by more than any stated margin, and it's otherwise too close to tell if one is within that margin. Signs are counted likewise. A percentage is null where the mean size is within the margin. Agreement between methods doesn't show that they're right.", "quantities": [{"quantity": "the share of its energy that the projectile takes away, in %", "methods_and_checks": ["Each value is from one trajectory of a neutral atom into a slab at rest, by Born–Oppenheimer dynamics in VASP in the functional that is named. It hasn't been checked against measurements. The periodic cells are small, which can change what leaves and the damage. Such cells were tested against much larger ones with Ar, on a learned potential. Where either cell lost an atom off its top, both lost as many in about 70%. The counts of broken bonds differed by 28% of their mean. Bonds are judged by distance."], "members": [{"member": "bare monoclinic HfO₂(-111)", "note": "In r²SCAN: The F stays, and once relaxed lies 2.5 Å beneath the host's top, bonded to 3 Hf (2.13 to 2.37 Å). Nothing leaves within 310 fs. Once relaxed, atoms of the slab that have moved by over 1 Å: 2 O (the deepest began 2.5 Å beneath the host's top), of which 1 took a like atom's place. The furthest move is 2.33 Å. Bonds between its remaining atoms that are broken: 3 Hf–O. New ones: 2 Hf–O (2.14 to 2.22 Å).", "r²SCAN": 0.0}, {"member": "fluorinated monoclinic HfO₂(-111), with 18.3 F per nm²", "note": "In r²SCAN: The F stays, and once relaxed lies 1.8 Å beneath the host's top, bonded to 3 Hf (2.10 to 2.31 Å). Nothing leaves within 252 fs. Once relaxed, atoms of the slab that have moved by over 1 Å: 1 O and 3 F (the deepest began 1.7 Å beneath the host's top). The furthest move is 1.82 Å. Bonds between its remaining atoms that are broken: 2 Hf–O and 2 Hf–F. New ones: 1 Hf–O and 1 Hf–F (2.20 to 2.34 Å).", "r²SCAN": 0.0}]}, {"quantity": "the projectile's greatest depth beneath the top layer of Hf atoms, in Å", "methods_and_checks": ["Each value is from one trajectory of a neutral atom into a slab at rest, by Born–Oppenheimer dynamics in VASP in the functional that is named. It hasn't been checked against measurements. That layer's height is the one above which the slab at rest has about one such atom per 30 Å²."], "members": [{"member": "bare monoclinic HfO₂(-111)", "note": "Its highest Hf, which is bonded to 6 O, lies 0.3 Å above that layer, and its highest atom of any kind 1.2 Å.", "r²SCAN": 1.75}, {"member": "fluorinated monoclinic HfO₂(-111), with 18.3 F per nm²", "note": "Its highest Hf, which is bonded to 3 O and 5 F, lies 0.3 Å above that layer, and its highest atom of any kind 2.1 Å.", "r²SCAN": 2.01}]}, {"quantity": "the greatest kinetic energy of any of the slab's atoms, in eV", "methods_and_checks": ["Each value is from one trajectory of a neutral atom into a slab at rest, by Born–Oppenheimer dynamics in VASP in the functional that is named. It hasn't been checked against measurements."], "members": [{"member": "bare monoclinic HfO₂(-111)", "r²SCAN": 10.87}, {"member": "fluorinated monoclinic HfO₂(-111), with 18.3 F per nm²", "r²SCAN": 8.96}]}, {"quantity": "the potential energy at the step with the greatest force on the projectile, in eV", "methods_and_checks": ["Single points in VASP on structures from one r²SCAN trajectory for each member, counted from the slab at rest and the projectile far away. All the methods share those structures, and what an impact leaves is partly chance, so their agreement doesn't make a jump between members a trend. No such energy has been checked against a measurement."], "members": [{"member": "bare monoclinic HfO₂(-111)", "r²SCAN": 9.46, "r²SCAN+rVV10": 9.33, "PBEsol": 8.55, "RPBE": 10.12}, {"member": "fluorinated monoclinic HfO₂(-111), with 18.3 F per nm²", "r²SCAN": 11.55, "r²SCAN+rVV10": 11.36, "PBEsol": 10.45, "RPBE": 12.11}], "agreement": {"margin": 0.2, "all methods": {"on_each_member's_sign": {"agree": 2, "disagree": 0}, "on_each_pair's_order": {"agree": 1, "disagree": 0}}, "r²SCAN+rVV10 against r²SCAN": {"on_each_member's_sign": {"agree": 2, "disagree": 0}, "on_each_pair's_order": {"agree": 1, "disagree": 0}, "mean_difference": -0.16, "mean_absolute_difference_as_percent_of_the_mean_size": 1.5, "mean_absolute_difference_in_changes_between_members_as_percent_of_their_mean_size": 2.9}, "PBEsol against r²SCAN": {"on_each_member's_sign": {"agree": 2, "disagree": 0}, "on_each_pair's_order": {"agree": 1, "disagree": 0}, "mean_difference": -1.01, "mean_absolute_difference_as_percent_of_the_mean_size": 9.6, "mean_absolute_difference_in_changes_between_members_as_percent_of_their_mean_size": 9.1}, "RPBE against r²SCAN": {"on_each_member's_sign": {"agree": 2, "disagree": 0}, "on_each_pair's_order": {"agree": 1, "disagree": 0}, "mean_difference": 0.61, "mean_absolute_difference_as_percent_of_the_mean_size": 5.8, "mean_absolute_difference_in_changes_between_members_as_percent_of_their_mean_size": 4.8}}}, {"quantity": "the lasting energy of the relaxed slab and of all that left it, in eV", "methods_and_checks": ["Single points in VASP on structures from one r²SCAN trajectory for each member, counted from the slab at rest and the projectile far away. All the methods share those structures, and what an impact leaves is partly chance, so their agreement doesn't make a jump between members a trend. No such energy has been checked against a measurement. The periodic cells are small, which can change what leaves and the damage. Such cells were tested against much larger ones with Ar, on a learned potential. Where either cell lost an atom off its top, both lost as many in about 70%. The counts of broken bonds differed by 28% of their mean. Bonds are judged by distance."], "members": [{"member": "bare monoclinic HfO₂(-111)", "r²SCAN": -1.43, "r²SCAN+rVV10": -1.53, "PBEsol": -1.65, "RPBE": -1.19}, {"member": "fluorinated monoclinic HfO₂(-111), with 18.3 F per nm²", "r²SCAN": -0.63, "r²SCAN+rVV10": -0.67, "PBEsol": -0.92, "RPBE": -0.62}], "agreement": {"margin": 0.3, "all methods": {"on_each_member's_sign": {"agree": 2, "disagree": 0}, "on_each_pair's_order": {"agree": 1, "disagree": 0}}, "r²SCAN+rVV10 against r²SCAN": {"on_each_member's_sign": {"agree": 2, "disagree": 0}, "on_each_pair's_order": {"agree": 1, "disagree": 0}, "mean_difference": -0.07, "mean_absolute_difference_as_percent_of_the_mean_size": 6.8, "mean_absolute_difference_in_changes_between_members_as_percent_of_their_mean_size": 7.5}, "PBEsol against r²SCAN": {"on_each_member's_sign": {"agree": 2, "disagree": 0}, "on_each_pair's_order": {"agree": 1, "disagree": 0}, "mean_difference": -0.255, "mean_absolute_difference_as_percent_of_the_mean_size": 24.8, "mean_absolute_difference_in_changes_between_members_as_percent_of_their_mean_size": 8.8}, "RPBE against r²SCAN": {"on_each_member's_sign": {"agree": 2, "disagree": 0}, "on_each_pair's_order": {"agree": 1, "disagree": 0}, "mean_difference": 0.125, "mean_absolute_difference_as_percent_of_the_mean_size": 12.1, "mean_absolute_difference_in_changes_between_members_as_percent_of_their_mean_size": 28.8}}}]}